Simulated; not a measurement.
{"formula": "CaAlSiN3", "space_group": "P2_1", "property": "dielectric response", "method": {"name": "r²SCAN perturbation theory, at 0 K", "program": "dft", "known_error": "In our tests against measurements, in r²SCAN, electronic permittivities of main-group and closed-shell compounds were typically 4% too high (65 crystals), and static ones under 20 were 4% off (85, mostly measured at room temperature)."}, "notes": ["The indices and the reflectance, at normal incidence, hold well below the gap and above the vibrations, and the polarisability is by Clausius and Mossotti's relation. A single permittivity is a mean over directions, and the single index and the reflectance follow from the mean electronic permittivity. The principal indices are listed lowest first, and the birefringence is their spread.", "Tensors have x along a and y in the plane of a and b, and a Born tensor is that of the atom at its site's listed position, with a row for each direction of the field. An element's sites are numbered in the structure's order.", "The listed frequencies are harmonic, at Γ and transverse, with each degenerate set given once. Stability away from Γ wasn't calculated.", "The static permittivity is for a cell that keeps its shape, so it leaves out any part from a piezoelectric strain.", "The remaining notes are on the crystal's structure and ground state.", "The gap in r²SCAN is typically 20 to 30% too narrow, by our tests."], "caution": "Some of these results are doubtful; see the notes after them.", "values": {"static_permittivity": 10.6, "electronic_permittivity": 4.4, "ionic_permittivity": 6.24, "refractive_index": 2.1, "principal_refractive_indices": [2.076, 2.094, 2.12], "birefringence": 0.045, "reflectance_below_the_gap": 0.125, "electronic_polarisability_Å3_per_formula_unit": 8.89, "static_permittivity_tensor": [[10.7, 0, -0.2], [0, 11.1, 0], [-0.2, 0, 10.1]], "electronic_permittivity_tensor": [[4.31, 0, 0], [0, 4.38, 0], [0, 0, 4.5]], "born_charges_e": [{"site": "Ca", "mean": 2.39, "tensor": [[2.34, 0.08, -0.01], [0.08, 2.34, 0.01], [-0.02, 0, 2.48]]}, {"site": "Al", "mean": 2.61, "tensor": [[2.55, -0.09, 0.12], [0.05, 2.59, -0.08], [-0.01, -0.09, 2.68]]}, {"site": "Si", "mean": 3.08, "tensor": [[2.93, -0.03, -0.03], [0.08, 3.09, -0.1], [0.05, -0.04, 3.21]]}, {"site": "N1", "mean": -2.66, "tensor": [[-2.94, 0.25, -0.35], [0.24, -2.62, -0.06], [-0.27, -0.12, -2.44]]}, {"site": "N2", "mean": -2.73, "tensor": [[-2.35, 0.02, -0.13], [0.07, -2.39, 0.01], [-0.14, 0.02, -3.43]]}, {"site": "N3", "mean": -2.68, "tensor": [[-2.53, 0.08, 0.41], [0.03, -3.01, -0.34], [0.4, -0.41, -2.5]]}], "infrared_active_frequencies_cm-1": [183, 195, 213, 226, 237, 263, 286, 318, 322, 331, 388, 401, 404, 419, 430, 433, 506, 508, 532, 556, 588, 594, 624, 703, 721, 727, 783, 842, 849, 871, 884, 910, 914], "permittivity_that_each_adds": [0.03, 0.11, 0.82, 0.75, 0.18, 0.02, 0.73, 0.05, 0.02, 0.02, 0.15, 0.21, 0.02, 0.01, 0.28, 0.17, 0.52, 0.15, 0.09, 0.06, 0.04, 0.0, 0.03, 0.25, 0.26, 0.3, 0.32, 0.18, 0.07, 0.0, 0.33, 0.02, 0.02], "other_optical_frequencies_cm-1": [], "highest_polar_longitudinal_frequency_cm-1": 1025}, "structure": {"cell": {"a": 5.648, "b": 5.043, "c": 5.662, "beta": 119.6}, "sites": [["Ca", "2a", 0.1905, 0, 0.0059], ["Al", "2a", 0.1683, 0.4686, 0.6528], ["Si", "2a", 0.4833, 0.9722, 0.6499], ["N", "2a", 0.1739, 0.1059, 0.5836], ["N", "2a", 0.2604, 0.5061, 0.0166], ["N", "2a", 0.4213, 0.6305, 0.5672]], "relaxed_in": "r²SCAN", "starting_structure": "a guess, made by putting other elements into another crystal's structure, and relaxing or resizing it with learned potentials"}, "ground_state": {"method": "r²SCAN", "program": "dft", "energy_above_hull_meV_per_atom": 0, "magnetic_order": "none"}, "notes_on_the_results": {"notes": ["The k-mesh may be coarse for the vibrations. It wasn't refined further, since a small error in their forces would change the static permittivity by under 4%.", "Of the 6.24 that the ions add to the mean permittivity, 0.82 comes from the vibration at 213 cm⁻¹ (kinetic energy 75% Ca and 11% N), 0.75 from that at 226 cm⁻¹ (73% Ca and 12% N) and 0.73 from that at 286 cm⁻¹ (69% Ca and 16% N). The lowest vibration that adds 0.1 or more is at 195 cm⁻¹ (79% Ca), and adds 0.11. The polar vibrations' mean frequency, weighted by what each adds and taken over inverse squares, is 321 cm⁻¹.", "The lowest optical vibration's kinetic energy is 79% Ca and 12% N, and the highest one's 89% N and 11% Si."]}, "run_times": {"this_property": ["r²SCAN DFPT Γ-point phonons, permittivity and Born charges with their ground state (12 atoms, 64 k-points, further k-points of its own for the field's response): 24 s on 16 vCPUs (AMD EPYC)."]}}